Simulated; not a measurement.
{"formula": "Cs3AgF7", "space_group": "P4/mbm", "property": "orbital make-up of the electronic states", "method": {"name": "r²SCAN, with Löwdin's projections of the states", "program": "our DFT code", "known_error": "In our tests on 61 crystals, our DFT code and VASP agreed within 0.05 eV on a centre and 1 point on a share nine times in ten, but another choice of orbitals often changes a share by 10 to 60% of itself, and typically moves a centre by 0.1 eV, or by 0.3 for an early metal's d and 0.7 for a metal's p."}, "notes": ["Our DFT code projects the states on free atoms' orbitals, made orthogonal by Löwdin's method, and our own script averages over energy, so counts and shares are approximate.", "A shell's centre is the mean energy of the middle 80% of its filled states, over all its element's atoms, and its marks are the means around their 10% and 90% points. Its count includes its share of the bonds, so a formally empty shell has one too.", "What a shell has below the lowest energy that is counted, as in the 2s bands of N, O and F, is left out, so its count can be short.", "Energies are from the Fermi level, and states are counted down to −12 eV, or −17 for Cs 5p. A shell may have gaps between its marks, so its centre is a mean and needn't be a level. Weight in a distant band can pull a mark far out, and the centre too.", "Densities of states are of both spins, and are converged to about 5%, except beside narrow peaks and in dips. Those at the Fermi level are averaged over about 0.1 eV, so beside a steep edge they take in its tail.", "The empty d shell of Cs isn't projected on, though those of Ca, Sr and Ba are. So the other atoms' figures take in part of that weight, and can read up to about a fifth higher than they would beside one of those three.", "The rest of the states lies in shells that aren't named, such as most elements' outer s, or in no orbital, as between the atoms. Most metals' empty p shells aren't projected on, so their neighbours' counts and shares take in part of that weight.", "These states are calculated without spin–orbit coupling, which would split Cs 5p.", "The remaining notes are on the crystal's structure and ground state.", "Without a U, r²SCAN can turn an insulating oxide or halide with moments into a metal.", "r²SCAN can give a metal moments that are too large, or that the real one lacks, and can choose the wrong order."], "caution": "The crystal's structure or ground state is in some doubt; see the notes after the results.", "structure": {"cell": {"a": 8.369, "c": 6.459}, "sites": [["Cs", "2a", 0, 0, 0], ["Cs", "4h", 0.1852, 0.6852, 0.5], ["Ag", "2d", 0, 0.5, 0], ["F", "2b", 0, 0, 0.5], ["F", "4g", 0.1607, 0.6607, 0], ["F", "8k", 0.3805, 0.8805, 0.2239]], "relaxed_in": "r²SCAN", "starting_structure": "a guess, made by putting other elements into another crystal's structure, and relaxing or resizing it with learned potentials"}, "values": {"filled_shells": {"Cs 5p": {"electrons_per_atom": 5.9, "centre_eV": -5.65, "lower_mark_eV": -6.3, "upper_mark_eV": -4.5}, "Ag 4d": {"electrons_per_atom": 8.6, "centre_eV": -5.49, "lower_mark_eV": -7.2, "upper_mark_eV": -1.9}, "F 2p": {"electrons_per_atom": 5.6, "centre_eV": -2.71, "lower_mark_eV": -5.5, "upper_mark_eV": -0.5}}, "states_at_the_fermi_level_per_eV_per_atom": 0.49, "mean_states_per_eV_per_atom_in_ranges_from_the_fermi_level": {"−1.5 to 0 eV": 0.42, "−0.3 to 0 eV": 0.9, "0 to 0.3 eV": 0.3, "0 to 1.5 eV": 0.18}, "shares_at_the_fermi_level_percent": {"F 2p": 76, "Ag 4d": 20, "the rest": 4}, "states_at_the_fermi_level_per_eV_per_atom_of_its_element": {"Ag 4d": 1.07, "F 2p": 0.59}}, "ground_state": {"method": "r²SCAN", "program": "our DFT code", "energy_above_hull_meV_per_atom": 0, "magnetic_order": "ferromagnetic", "kind_of_order_is_decided_in_this_method": false}, "notes_on_the_results": {"notes": ["Within 1.5 eV of the Fermi level the density of states, per eV and atom and averaged over about 0.1 eV, is highest (1.31) at −0.40 eV. It stays above half of that from −0.58 to −0.08 eV. Within 1.5 eV of the Fermi level it is lowest (0.000) at the upper end of that range.", "The remaining notes are on the crystal's structure and ground state.", "The magnetic order is undecided, since the lowest states are too close to rank with confidence."]}, "run_times": {"this_property": ["Our DFT code, r²SCAN single point with density of states (22 atoms, 150 k-points, 640-point k-mesh for the density of states, spin-polarised): 1.7 min on 16 vCPUs (Intel Xeon)."]}}